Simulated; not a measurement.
{"what": "One Ar atom of 50 eV hits Mo(110), with half a layer of O in threefold hollows (2×1), along the normal, as an ion from a plasma would", "aimed_at": "a point 0.1 Å from the highest Mo atom", "series": "Other records change one of the energy, the projectile, the angle, the aim and the surface.", "method": "Born–Oppenheimer dynamics on r²SCAN forces from plane-wave PAW DFT in VASP, at a cutoff of 400 eV, with the PAW files Mo_sv_GW, O_GW_new and Ar_GW, the Γ point, Gaussian smearing of 0.2 eV and no dipole correction. Our script moved the atoms by velocity Verlet, with a varying time step. The slab was relaxed in r²SCAN, to forces of 0.03 eV/Å, and starts at rest, with no thermal or zero-point motion. The Ar arrives as a neutral atom with 50 eV far from the surface, and stands for an ion that has been neutralised on its way in. The atoms at the slab's back are on weak springs, with friction and a mass of at least 16 daltons, so that they take up the shock as a deep solid would. Atoms over 5.4 Å to the side of the first contact have a weaker friction, which takes up what would have spread sideways, unless the projectile has touched them or they're off their sites. Spin-polarised states are tried as atoms come loose, but only for H and for those with two or more unpaired electrons when free, and not always for fast ones, which can be taken out from 1 Å beyond a bond's length. If a trial's state is lower, and the atom or group that gains the moment is loose, that gets the difference back as motion, having been pulled back by too high a state. Otherwise the difference is lost. Whatever comes clear of the slab is taken out of the cell, and its energy is corrected for the rest of its way by calculating it and the slab apart. The run ends 60 fs after the last atom had 1 eV or was on its way out, or at a limit of time or steps. It goes on for up to 510 fs after the hardest collision while a halogen, or a projectile heavier than He, is driven in and most of the energy is potential, since it may then rebound. If a bond has changed, an atom other than H is over 2 Å from its place, or the slab has gained or lost an atom, it's then relaxed with its back held, which is a sudden quench.", "surface": "The slab was cut from the bulk crystal, with 4 atomic layers. The lowest 2 are held at the bulk's places. The pattern of O is borrowed from W(110). For this impact it was repeated sideways, to 1.62 times the area and thickened by 2.2 Å of its crystal. The cell is Mo₁₃₀O₁₃, over 182 Å², and 10.0 Å thick. Here only 26 atoms count as its back, and the rest are free.", "known_errors": "This is one trajectory, and no yield or mean. The first collision changes smoothly with the aim and the energy, but what leaves and what damage stays can change wholly with a shift of a few tenths of an Å, as a real surface's vibrations would bring. The surface is undamaged, where one under a plasma is soon disordered. The electrons stay in their ground state, so an ion's neutralisation energy and any heating of the electrons are left out. Along the part of its path that lies no more than 1 Å outside the slab, Lindhard and Scharff's formula puts the projectile's loss to them at 1.7 eV (3% of its energy), which is only a rough guide for so slow an atom. The usual cells' sizes and frictions were tested with the learned potential NEP89 and a ZBL repulsion, on 780 impacts of Ar at 25 to 75 eV on 13 surfaces, against cells of about 800 to 1,500 atoms, which for the amorphous ones were wider but no deeper. The projectile's fate was the same in 97%, and the energy that it kept differed by a mean 0.4% of the impact's. Where either cell lost an atom off its top, both lost as many in about 70%. The counts of broken bonds differed by 28% of their mean. This sort of impact hasn't been checked against measurements.", "depths": "Depths count down from the host's top, which is the highest atom of its own elements in the slab at rest, outside any loose molecule, and are negative above that. Bonds are judged by distance.", "first_atoms_near_the_line_of_flight_in_r²SCAN": [{"atom": "O", "depth_Å": -1.12, "off_the_line_by_Å": 1.77, "bonded_to": "3 Mo", "its_shortest_bond_Å": 2.03, "Bader_charge_e": -1.08}, {"atom": "O", "depth_Å": -1.12, "off_the_line_by_Å": 1.78, "bonded_to": "3 Mo", "its_shortest_bond_Å": 2.03, "Bader_charge_e": -1.08}, {"atom": "Mo", "depth_Å": 0.0, "off_the_line_by_Å": 0.1, "bonded_to": "10 Mo and 2 O", "its_shortest_bond_Å": 2.04, "Bader_charge_e": 0.61}, {"atom": "Mo", "depth_Å": 2.27, "off_the_line_by_Å": 1.51, "bonded_to": "14 Mo", "its_shortest_bond_Å": 2.69, "Bader_charge_e": 0.04}], "outcome_in_r²SCAN": "The Ar is reflected, and keeps 14.31 eV (28.6% of its energy). Nothing else leaves within 457 fs. Once relaxed, atoms of the slab that have moved by over 1 Å: 2 O (the deepest began 1.1 Å above the host's top). The furthest move is 2.60 Å. Bonds between its remaining atoms that are broken: 4 Mo–O. New ones: 4 Mo–O (2.03 to 2.06 Å).", "the_trajectory_in_r²SCAN": {"fs": 457, "steps": 191, "the_projectile's_greatest_depth_Å": -1.23, "its_closest_approaches_Å": {"Mo": 1.37, "O": 1.95}, "what_came_clear": [{"what": "Ar", "through": "the top", "clear_after_fs": 81, "kinetic_energy_far_away_eV": 14.31, "degrees_from_the_normal": 39, "turned_by_degrees": 141, "cost_of_the_rest_of_its_way_when_taken_out_eV": 0.02}], "greatest_kinetic_energy_of_one_of_the_slab's_atoms_eV": {"Mo": {"in_the_trajectory": 29.49, "from_a_head-on_collision_of_two_free_atoms": 41.51}, "O": {"in_the_trajectory": 2.13, "from_a_head-on_collision_of_two_free_atoms": 40.84}}, "where_the_energy_is_at_the_end_eV": {"the_motion_of_all_that_left": 14.31, "the_motion_of_all_that_stayed": 7.61, "potential_energy": 12.39, "taken_up_by_friction": 16.14, "lost_by_the_total's_error": -0.46}, "some_steps": {"columns": ["fs", "the projectile's depth, Å", "its kinetic energy, eV", "its nearest atom, Å", "the slab's kinetic energy, eV", "the potential energy, eV"], "rows": [[0.8, -4.19, 50.03, "O 3.55", 0.0, -0.03], [5.0, -3.54, 49.92, "O 3.00", 0.0, 0.03], [9.2, -2.89, 49.28, "O 2.51", 0.0, 0.66], [13.5, -2.24, 46.4, "O 2.12", 0.11, 3.43], [18.0, -1.6, 32.08, "Mo 1.62", 1.16, 16.6], [21.3, -1.28, 7.69, "Mo 1.37", 7.67, 34.9], [27.6, -1.36, 10.61, "Mo 1.90", 30.65, 8.74], [35.9, -1.84, 13.75, "Mo 2.62", 26.51, 10.04], [43.8, -2.34, 14.21, "Mo 2.81", 20.38, 15.75], [51.6, -2.84, 14.3, "O 2.96", 21.77, 14.25], [67.3, -3.85, 14.32, "O 3.18", 18.24, 17.76], [75.1, -4.35, 14.33, "O 3.46", 15.96, 20.02], [116.0, null, null, null, 9.51, 26.07], [447.6, null, null, null, 7.37, 12.86]]}}, "the_hardest_collision": {"about": "The step with the greatest force on the projectile, before anything had left. Its potential energy counts from the slab at rest and the projectile far away, and is a single point in each method on r²SCAN's structures. ", "fs": 21.3, "depth_Å": -1.28, "nearest_atom": "Mo", "distance_Å": 1.37, "r²SCAN_force_eV_per_Å": 116.6, "the_projectile's_kinetic_energy_eV": 7.69, "potential_energy_eV": {"r²SCAN": 34.9, "r²SCAN+rVV10": 34.68, "PBEsol": 33.52, "RPBE": 35.48}, "the_methods'_spread": "1.96 eV, which is 4% of the impact's energy"}, "afterwards": {"about": "The slab was relaxed in r²SCAN to forces of 0.04 eV/Å, which can leave a few tenths of an eV of strain. The lasting energy is that of this slab, and of each atom or group that was taken out, relaxed and at rest, over the untouched slab's and the free projectile's. The other methods' are single points on r²SCAN's structures. One k-point couples the damage to its periodic images, so each method's value includes +0.19 eV, by which a shifted 2×2 mesh changes r²SCAN's on the same structures.", "lasting_energy_eV (negative is downhill)": {"r²SCAN": 0.91, "r²SCAN+rVV10": 0.9, "PBEsol": 0.72, "RPBE": 0.81}, "methods_on_its_sign": "they agree", "starting_places_with_no_like_atom_within_1_Å": "2 O", "the_furthest_moves_of_over_1_Å": ["O from -1.53 0.91 1.12 to -4.13 0.92 1.17", "O from -0.63 -1.66 1.12 to -3.16 -1.70 1.15"]}, "starting_structure": {"about": "36 atoms at and beneath the first contact, relaxed in r²SCAN. All places are in Cartesian Å, with x and y from the aim, and z from the host's top. The line of flight crosses x = y = 0 at z = 0.00.", "cell": [[-9.076, 10.268, 0.0], [-6.353, -12.835, 0.0], [0.0, 0.0, 24.0]], "atoms": ["O -0.63 -1.66 1.12", "O -1.53 0.91 1.12", "O 3.91 0.91 1.12", "O 0.28 -4.22 1.12", "O -2.44 3.48 1.12", "O 3.00 3.48 1.12", "O 4.82 -1.66 1.12", "Mo -0.09 -0.03 0.00", "Mo -1.00 2.53 0.00", "Mo 0.81 -2.60 0.00", "Mo 4.44 2.53 0.00", "Mo 2.50 0.07 -0.08", "Mo -2.95 0.07 -0.08", "Mo 1.59 2.64 -0.08", "Mo -2.04 -2.50 -0.08", "Mo 3.40 -2.49 -0.08", "Mo -3.86 2.64 -0.08", "Mo -1.13 -5.06 -0.08", "Mo 0.68 5.21 -0.08", "Mo -1.04 -1.28 -2.22", "Mo -1.94 1.29 -2.22", "Mo 3.50 1.29 -2.22", "Mo -0.13 -3.84 -2.22", "Mo 4.41 -1.28 -2.22", "Mo 2.59 3.86 -2.22", "Mo -2.85 3.86 -2.22", "Mo 0.76 1.30 -2.27", "Mo 1.67 -1.27 -2.27", "Mo -0.14 3.87 -2.27", "Mo -3.77 -1.26 -2.27", "Mo 2.58 -3.83 -2.27", "Mo -2.87 -3.83 -2.27", "Mo 2.61 -0.01 -4.49", "Mo -0.13 0.01 -4.49", "Mo 0.78 -2.56 -4.49", "Mo -1.03 2.58 -4.49"]}, "run_times": ["r²SCAN relaxation in VASP (143 atoms): 10,318 s on 32 vCPUs (AMD EPYC).", "single points of a free atom or molecule in VASP, in several spin states (r²SCAN) (1 atoms): 32 s on 16 vCPUs (AMD EPYC).", "a leg of a r²SCAN trajectory in VASP, 5 runs (144 atoms): 8,655 to 12,472 s each on 32 vCPUs (AMD EPYC, Intel Xeon).", "r²SCAN relaxation in VASP, after an impact (143 atoms): 8,359 s on 32 vCPUs (AMD EPYC).", "single points in VASP (r²SCAN, r²SCAN+rVV10, PBEsol, RPBE), 3 runs (143 to 144 atoms): 1,731 to 3,849 s each on 32 vCPUs (AMD EPYC, Intel Xeon).", "single points of a free atom or molecule in VASP, in several spin states (r²SCAN, r²SCAN+rVV10, PBEsol, RPBE) (1 atoms): 54 s on 16 vCPUs (AMD EPYC).", "single point in VASP (r²SCAN), 2 runs (143 atoms): 3,049 to 4,682 s each on 32 vCPUs (AMD EPYC, Intel Xeon).", "r²SCAN single point in VASP, with Bader's charges by critic2 (143 atoms): 1,373 s on 32 vCPUs (Intel Xeon)."]}